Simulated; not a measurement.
{"property": "ideal shear strength", "host": "AlAs", "host_structure": "zinc-blende", "load": "shear on (1 1 0) along [1 -1 0]", "series": ["Ideal strengths of zinc-blende AlAs", "The ideal strength of zinc-blende crystals in shear on (1 1 0) along [1 -1 0]"], "definition": "The crystal's (1 1 0) planes, whose normal is z, are sheared evenly towards [1 -1 0], which is x, with its atoms and the other five stresses relaxed. The ideal strength is the first peak of the true stress against the engineering strain, along a path that keeps the cell's periodicity and the symmetry that the load leaves. It is an upper bound for a crystal with no defects, and real ones usually fail far below it.", "method": "r²SCAN, PBEsol and RPBE each relaxed the crystal and followed its own path, in VASP 6.6.1 (a patched build), in a cell of 2 atoms with 5,832 k-points and Gaussian smearing of 0.1 eV. All values are from plane waves to 600 eV and the PAW datasets Al and As_d. Stresses were corrected for the basis's Pulay stress. An optimiser of ours relaxed whatever the load's symmetry leaves free, until what was left should change the stress by about 1% or 0.02 GPa, though a point, even the peak, can be some 6% high where the crystal is about to give way. The highest point was then nudged, within that symmetry, and relaxed again more tightly. A fall of under 2% or 0.03 GPa isn't counted as a peak. The peak is the highest calculated point, so its strain can be off by half a step, and its stress can be about 2% low. HSE06 is a single point at r²SCAN's peak, on 125 k-points. Its stress is the slope of its energy along that path, with r²SCAN's change to the finer mesh added, so it only estimates its own peak. The runs had no spin, and at the highest stress a start from parallel moments found no lower state. r²SCAN's path was tested near its highest stress, and further back if it was unstable there. The test took the phonons by finite displacements (Phonopy), at the 16 wavevectors of a supercell of 32 atoms with 64 k-points, and long waves in every direction from the elastic constants under that stress. It misses instabilities at other wavevectors, and any that has healed by that strain. Wavevectors are in the conventional cell's reciprocal vectors. Gaps are those on the k-mesh. There is no spin–orbit coupling, zero-point motion or temperature.", "known_errors": "On the cases calculated so far, the main method missed its check against published measurements, most of them taken from abstracts or at second hand: a crystal's lowest limit in shear differed from the stress at an indenter's first pop-in by 38% (1.9 GPa) at the median of 22 crystals, and was the higher in 12, and the order was right in 83% of the pairs whose measurements differ by over 30%. In a sample of cases, a finer k-mesh with less smearing moved most peaks by under 1%, but several metals' by up to 7%. Where a curve pauses, the mesh can also decide whether that pause counts as the first peak, and so change the value severalfold. Single points in a second code, our DFT code, on the same structures gave most peak stresses within 2%, and all over 1 GPa within 6%. Where PBEsol's peak was estimated in the same way as HSE06's, as a test, it missed that functional's own by 1% at the median, but by over 10% in a few cases.", "doubts": ["Some of these results are doubtful; see the notes after them."], "peak_stress_GPa": {"r2SCAN": 8.68, "PBEsol": 5.5, "RPBE": 6.59, "HSE06": 7.97}, "agreement": "The methods span 3.18 GPa, or 44% of their mean size.", "strain_at_the_peak_percent": {"r2SCAN": 49.0, "PBEsol": 35.0, "RPBE": 42.0}, "how_the_path_ends": {"r2SCAN, PBEsol and RPBE": "The stress passes through a smooth peak."}, "earlier_instability": "In r²SCAN no tested phonon or long wave is clearly unstable at a strain of 45.5%, where the stress is 98% of its highest.", "peak_stress_over_modulus_under_this_load_r2SCAN": 0.283, "unstrained_crystal": {"space_group": "F-43m (216)", "conventional_cell_to_which_the_indices_refer": {"r2SCAN": {"a_ang": 5.675}, "PBEsol": {"a_ang": 5.675}, "RPBE": {"a_ang": 5.769}}, "modulus_under_this_load_from_the_elastic_constants_r2SCAN_GPa": 31, "the_same_from_a_parabola_through_the_path's_first_three_points_r2SCAN_GPa": 31, "structure_r2SCAN": {"cell_ang": [[-2.006, -2.838, 2.006], [2.006, -2.838, 2.006], [0.0, 0.0, 4.013]], "atoms_ang": ["Al 0.000 0.000 0.000", "As 0.000 -1.419 2.006"]}}, "path_r2SCAN": {"columns": ["strain_percent", "stress_GPa", "energy_meV_per_atom", "volume_change_percent", "strain_along_z_percent", "the_Al–As_bond_that_stretches_most_ang", "gap_eV"], "rows": ["0.0 | 0.0 | 0.0 | 0.0 | 0.0 | 2.457 | 1.81", "1.4 | 0.43 | 0.4 | 0.0 | 0.0 | 2.458 | 1.74", "3.5 | 1.07 | 2.7 | 0.0 | -0.1 | 2.458 | 1.63", "7.0 | 2.1 | 10.6 | -0.1 | -0.3 | 2.459 | 1.45", "10.5 | 3.06 | 23.7 | -0.3 | -0.7 | 2.461 | 1.27", "14.0 | 3.94 | 41.6 | -0.6 | -1.2 | 2.464 | 1.11", "17.5 | 4.72 | 64.0 | -1.0 | -1.8 | 2.468 | 0.94", "21.0 | 5.41 | 90.5 | -1.5 | -2.6 | 2.472 | 0.71", "24.5 | 6.05 | 120.9 | -2.1 | -3.5 | 2.476 | 0.45", "28.0 | 6.66 | 154.9 | -2.8 | -4.5 | 2.481 | 0.16", "31.5 | 7.24 | 192.5 | -3.7 | -5.5 | 2.487 | 0.0", "35.0 | 7.67 | 233.5 | -4.6 | -6.6 | 2.493 | 0.0", "38.5 | 7.99 | 277.0 | -5.8 | -7.9 | 2.498 | 0.0", "42.0 | 8.29 | 322.8 | -7.0 | -9.2 | 2.503 | 0.0", "45.5 | 8.52 | 370.8 | -8.3 | -10.5 | 2.509 | 0.0", "49.0 | 8.68 | 420.2 | -9.7 | -11.8 | 2.514 | 0.0", "52.5 | 8.41 | 471.7 | -11.1 | -13.0 | 2.519 | 0.0"]}, "tests_of_stability_r2SCAN": {"columns": ["strain_percent", "lowest_phonon", "stiffness_of_the_softest_long_wave_GPa"], "rows": ["45.5 | 1.23 THz at q = (0, 0, 1) | 0.1"]}, "path_PBEsol_strain_percent_and_stress_GPa": "0.0 0.0; 1.4 0.38; 3.5 0.93; 7.0 1.82; 10.5 2.64; 14.0 3.37; 17.5 3.99; 21.0 4.51; 24.5 4.96; 28.0 5.32; 31.5 5.46; 35.0 5.5; 38.5 5.49; 42.0 5.41; 45.5 5.34", "path_RPBE_strain_percent_and_stress_GPa": "0.0 0.0; 1.4 0.39; 3.5 0.97; 7.0 1.9; 10.5 2.78; 14.0 3.57; 17.5 4.29; 21.0 4.92; 24.5 5.47; 28.0 5.94; 31.5 6.33; 35.0 6.5; 38.5 6.57; 42.0 6.59; 45.5 6.52; 49.0 6.36", "at_the_highest_stress_r2SCAN": {"space_group": "C2 (5)", "stresses_xx_yy_zz_yz_xz_xy_GPa_tension_positive": [0.0, -0.01, 0.0, 0.0, 8.68, 0.0], "bonds_in_the_cell_with_their_lengths_unstrained_and_here_ang": ["2 Al–As: 2.46 to 2.51", "2 Al–As: 2.46 to 2.49"], "structure": {"cell_ang": [[-0.854, -3.173, 1.77], [2.82, -3.173, 1.77], [1.966, 0.0, 3.541]], "atoms_ang": ["Al 0.000 -0.048 0.000", "As 0.983 -1.538 1.770"]}}, "gaps_there_on_HSE06's_mesh_eV": {"HSE06": 0.0, "r2SCAN": 0.0}, "notes_on_the_results": {"doubts": ["HSE06's estimate is rough, since on its coarser k-mesh the same estimate of r²SCAN's own stress is 6% off.", "The peak is far out, so a distortion that the path forbids may well set in much earlier."]}, "run_times": ["r²SCAN relaxation of the crystal, in VASP (2 atoms): 198 s on 16 vCPUs (AMD EPYC).", "r²SCAN relaxations along the path, in VASP, 4 runs (2 atoms): 905 to 1,256 s each on 16 vCPUs (AMD EPYC, Intel Xeon).", "r²SCAN single point at the peak, and a trial of moments, in VASP (2 atoms): 701 s on 16 vCPUs (AMD EPYC).", "HSE06 single point at the peak, in VASP (2 atoms): 397 s on 32 vCPUs (AMD EPYC).", "r²SCAN single point at the peak, in VASP (2 atoms): 20 s on 16 vCPUs (Intel Xeon).", "r²SCAN phonons and stiffness of the unstrained crystal, in VASP (32 atoms): 2,181 s on 32 vCPUs (AMD EPYC).", "r²SCAN phonons and stiffness of the strained crystal, in VASP (32 atoms): 8,228 s on 32 vCPUs (Intel Xeon).", "PBEsol relaxation of the crystal, in VASP (2 atoms): 16 s on 16 vCPUs (AMD EPYC).", "PBEsol relaxations along the path, in VASP (2 atoms): 1,326 s on 16 vCPUs (AMD EPYC).", "RPBE relaxation of the crystal, in VASP (2 atoms): 34 s on 16 vCPUs (AMD EPYC).", "RPBE relaxations along the path, in VASP, 2 runs (2 atoms): 269 to 1,208 s each on 16 vCPUs (AMD EPYC)."]}